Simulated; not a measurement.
{"formula": "ZrNb3O6", "space_group": "R-3", "property": "phonon spectrum", "method": {"name": "harmonic phonons by finite displacements in r²SCAN", "program": "The DFT code for the forces and phonopy 4.13 for the interpolation, with our own scripts for the force constants and sums", "known_error": "In our tests of r²SCAN on insulators without moments, the highest optical frequency at Γ, without any longitudinal shift, was typically 1.3% from the measured one (91 crystals) and the entropy at 298 K 1.2% (62), with nine in ten within about 6 and 4%, but one soft polar mode was 30% too low."}, "notes": ["The force constants are from frozen waves at 4 distinct wavevectors, on a superlattice that is at least 13 Å across.", "The LO–TO splitting is from Born charges and ε∞ found by perturbation theory with r²SCAN.", "The sums over the modes are given whether or not the crystal survives to each temperature, and leave out anharmonicity and thermal expansion.", "An instability between the calculated wavevectors could be missed, as could a weak one to a uniform strain.", "The Debye temperature is that of a Debye spectrum with the same mean frequency, and can lie far from the usual one, which rests on the sound waves.", "The dispersion's lines are in the reciprocal axes of the conventional cell, and run from Γ up to the wave that doubles the primitive cell. A point with * is interpolated, which is least sure for the lowest branches, and can make a real mode imaginary. At ζ = 0 the longitudinal modes have their shift for that direction.", "Wavevectors q are in the reciprocal axes of the conventional cell.", "The remaining notes are on the crystal's structure and ground state.", "The gap in r²SCAN is typically 20 to 30% too narrow, by our tests."], "values": {"has_imaginary_modes": false, "highest_frequency_cm-1": 789, "optical_frequencies_at_gamma_cm-1": [123, 146, 146, 162, 185, 185, 185, 185, 203, 228, 233, 233, 235, 235, 238, 266, 266, 273, 273, 277, 292, 303, 303, 305, 305, 315, 340, 370, 370, 370, 381, 381, 403, 408, 408, 415, 421, 431, 431, 446, 447, 449, 449, 451, 451, 511, 511, 524, 535, 535, 541, 638, 638, 640, 640, 753, 775], "frequencies_at_zone_boundary_cm-1": {"q = (1/2, 0, 1/2)": [56, 70, 112, 129, 137, 150, 161, 177, 180, 192, 204, 204, 221, 224, 225, 225, 240, 247, 257, 265, 268, 284, 286, 289, 296, 299, 304, 305, 319, 328, 361, 374, 376, 382, 384, 390, 411, 414, 422, 424, 434, 435, 444, 447, 450, 451, 466, 470, 510, 519, 525, 530, 535, 551, 631, 639, 641, 760, 766, 768], "q = (0, 0, 3/2)": [91, 109, 109, 147, 147, 149, 162, 162, 186, 210, 210, 220, 222, 222, 234, 234, 246, 249, 253, 253, 257, 257, 270, 273, 297, 297, 303, 311, 311, 320, 354, 354, 364, 373, 373, 401, 419, 419, 428, 428, 430, 434, 450, 450, 462, 476, 476, 482, 508, 508, 525, 525, 527, 645, 645, 648, 648, 663, 754, 789], "q = (0, 1/2, 1)": [97, 106, 109, 119, 146, 158, 161, 165, 187, 196, 202, 207, 218, 224, 229, 233, 238, 253, 254, 257, 259, 276, 278, 288, 293, 298, 300, 310, 317, 323, 351, 360, 378, 381, 381, 390, 416, 419, 422, 423, 432, 435, 445, 452, 454, 464, 465, 487, 510, 516, 524, 539, 539, 546, 629, 644, 647, 739, 765, 777]}, "dispersion_cm-1": {"(ζ, 0, 0)": {"ζ = 0": [0, 0, 0, 123, 145, 145, 161, 185, 185, 185, 195, 203, 228, 233, 233, 235, 239, 240, 266, 266, 273, 276, 277, 292, 303, 303, 305, 309, 315, 340, 370, 370, 381, 381, 388, 403, 408, 415, 418, 421, 431, 431, 446, 447, 449, 451, 451, 458, 511, 524, 528, 535, 535, 541, 638, 638, 640, 753, 775, 775], "ζ = 3/4*": [81, 97, 103, 124, 146, 151, 163, 168, 185, 196, 204, 210, 221, 224, 232, 235, 240, 246, 253, 257, 265, 269, 278, 285, 296, 298, 303, 310, 317, 325, 356, 361, 367, 377, 383, 396, 413, 419, 424, 428, 430, 437, 449, 450, 456, 458, 470, 482, 507, 515, 525, 527, 534, 585, 639, 641, 645, 715, 760, 785], "ζ = 3/2": [97, 106, 109, 119, 146, 158, 161, 165, 187, 196, 202, 207, 218, 224, 229, 233, 238, 253, 254, 257, 259, 276, 278, 288, 293, 298, 300, 310, 317, 323, 351, 360, 378, 381, 381, 390, 416, 419, 422, 423, 432, 435, 445, 452, 454, 464, 465, 487, 510, 516, 524, 539, 539, 546, 629, 644, 647, 739, 765, 777]}, "(ζ, ζ, 0)": {"ζ = 0": [0, 0, 0, 123, 145, 145, 161, 185, 185, 185, 195, 203, 228, 233, 233, 235, 239, 240, 266, 266, 273, 276, 277, 292, 303, 303, 305, 309, 315, 340, 370, 370, 381, 381, 388, 403, 408, 415, 418, 421, 431, 431, 446, 447, 449, 451, 451, 458, 511, 524, 528, 535, 535, 541, 638, 638, 640, 753, 775, 775], "ζ = 1/3*": [77, 101, 118, 123, 131, 154, 162, 174, 180, 194, 196, 208, 220, 224, 227, 233, 240, 249, 252, 259, 265, 281, 283, 290, 293, 299, 300, 313, 315, 327, 357, 364, 376, 380, 385, 391, 414, 416, 423, 424, 430, 438, 442, 448, 454, 460, 467, 479, 506, 521, 524, 531, 540, 544, 628, 641, 646, 750, 764, 775], "ζ = 1/2": [97, 106, 109, 119, 146, 158, 161, 165, 187, 196, 202, 207, 218, 224, 229, 233, 238, 253, 254, 257, 259, 276, 278, 288, 293, 298, 300, 310, 317, 323, 351, 360, 378, 381, 381, 390, 416, 419, 422, 423, 432, 435, 445, 452, 454, 464, 465, 487, 510, 516, 524, 539, 539, 546, 629, 644, 647, 739, 765, 777]}, "(0, 0, ζ)": {"ζ = 0": [0, 0, 0, 123, 145, 145, 161, 185, 185, 185, 185, 207, 228, 233, 233, 235, 235, 240, 266, 266, 273, 273, 282, 292, 303, 303, 305, 305, 318, 340, 370, 370, 370, 381, 381, 403, 408, 408, 415, 431, 431, 446, 446, 449, 449, 451, 451, 470, 511, 511, 524, 535, 535, 638, 638, 640, 640, 659, 759, 775], "ζ = 3/4*": [70, 70, 87, 119, 145, 145, 168, 168, 169, 203, 203, 204, 225, 225, 237, 241, 241, 247, 255, 255, 267, 267, 277, 286, 301, 301, 309, 309, 313, 332, 359, 359, 367, 380, 380, 403, 413, 413, 421, 428, 428, 439, 450, 450, 452, 463, 463, 475, 507, 507, 525, 533, 533, 639, 639, 645, 645, 660, 757, 786], "ζ = 3/2": [91, 109, 109, 147, 147, 149, 162, 162, 186, 210, 210, 220, 222, 222, 234, 234, 246, 249, 253, 253, 257, 257, 270, 273, 297, 297, 303, 311, 311, 320, 354, 354, 364, 373, 373, 401, 419, 419, 428, 428, 430, 434, 450, 450, 462, 476, 476, 482, 508, 508, 525, 525, 527, 645, 645, 648, 648, 663, 754, 789]}}, "density_of_states": {"bin_width_cm-1": 40, "percent_of_modes": [0, 1, 3, 6, 6, 10, 10, 11, 3, 8, 10, 9, 4, 6, 1, 2, 3, 0, 2, 3]}, "mean_frequency_cm-1": 360, "mean_frequency_by_element_cm-1": {"Zr": 228, "Nb": 249, "O": 437}, "debye_temperature_of_the_mean_frequency_K": 690, "widest_gap_cm-1": 16, "branch_groups": [{"branches": 30, "range_cm-1": [0, 340], "kinetic_energy_percent": {"Nb": 53, "O": 29, "Zr": 18}}, {"branches": 18, "range_cm-1": [351, 488], "kinetic_energy_percent": {"O": 88}}, {"branches": 9, "range_cm-1": [504, 648], "kinetic_energy_percent": {"O": 95}}, {"branches": 3, "range_cm-1": [659, 789], "kinetic_energy_percent": {"O": 95}}], "zero_point_energy_meV_per_atom": 66.9, "vibrational_free_energy_meV_per_atom": {"50 K": 67, "100 K": 66, "200 K": 59, "298 K": 44, "600 K": -36, "1000 K": -199}, "vibrational_entropy_J_per_K_mol_atoms": {"50 K": 0.7, "100 K": 3.3, "200 K": 10.7, "298 K": 17.6, "600 K": 32.6, "1000 K": 44.8}, "isochoric_heat_capacity_J_per_K_mol_atoms": {"50 K": 1.7, "100 K": 6.6, "200 K": 15.0, "298 K": 19.2, "600 K": 23.2, "1000 K": 24.3}, "isochoric_specific_heat_at_298_K_J_per_g_K": 0.411, "mean_on_site_force_constant_N_per_m": {"Zr": 350, "Nb": 399, "O": 203}, "rms_displacement_along_one_axis_at_298_K_Å": {"Zr": 0.058, "Nb": 0.055, "O": 0.075}, "rms_displacement_along_one_axis_at_0_K_Å": {"Zr": 0.032, "Nb": 0.03, "O": 0.054}, "rms_displacement_by_axis_at_298_K_Å": {"Zr": {"c": 0.058, "perpendicular to c": 0.058}, "Nb": {"c": 0.053, "perpendicular to c": 0.056}, "O": {"c": 0.075, "perpendicular to c": 0.075}}}, "structure": {"cell": {"a": 8.179, "c": 14.559}, "sites": [["Zr", "6c", 0, 0, 0.2232], ["Nb", "18f", 0.0217, 0.2094, 0.4224], ["O", "18f", 0.0219, 0.2042, 0.6722], ["O", "18f", 0.0799, 0.503, 0.8302]], "relaxed_in": "r²SCAN", "starting_structure": "a guess, made by putting other elements into another crystal's structure, and relaxing or resizing it with learned potentials"}, "ground_state": {"method": "r²SCAN", "program": "dft", "energy_above_hull_meV_per_atom": 0, "magnetic_order": "none"}, "notes_on_the_results": {"notes": ["The optical frequencies at Γ are without the shift of the longitudinal modes, which takes none above the highest.", "The zone's boundary is listed only where a wave doubles the cell. The softest mode there has 63% of its kinetic energy on Nb, 20% on Zr and 18% on O, and moves the atoms mostly perpendicular to c."]}, "run_times": {"this_property": ["r²SCAN single point (20 atoms, 128 k-points): 19 s on 4 vCPUs (AMD EPYC).", "r²SCAN single point, 90 runs: from 16 s (20 atoms, 128 k-points) to 97 s (40 atoms, 64 k-points) on 16 vCPUs, summing to 65 min.", "r²SCAN DFPT permittivity and Born charges with their ground state (20 atoms, 80 k-points, further k-points of its own for the field's response): 25 s on 16 vCPUs (AMD EPYC).", "phonopy, phonon spectrum and thermal properties from given force constants (20 atoms): 16 s on 4 vCPUs (Intel Xeon).", "phonopy, phonon density of states from given force constants (20 atoms): 5 s on 4 vCPUs (Intel Xeon).", "phonopy, phonon dispersion from given force constants (20 atoms): 2 s on 4 vCPUs (Intel Xeon).", "Together these used 17 vCPU-hours."]}}